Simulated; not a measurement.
{"formula": "RbPdH2", "space_group": "Cmcm", "property": "orbital make-up of the electronic states", "method": {"name": "r²SCAN, with Löwdin's projections of the states", "program": "our DFT code", "known_error": "In our tests on 61 crystals, our DFT code and VASP agreed within 0.05 eV on a centre and 1 point on a share nine times in ten, but another choice of orbitals often changes a share by 10 to 60% of itself, and typically moves a centre by 0.1 eV, or by 0.3 for an early metal's d and 0.7 for a metal's p."}, "notes": ["Our DFT code projects the states on free atoms' orbitals, made orthogonal by Löwdin's method, and our own script averages over energy, so counts and shares are approximate.", "A shell's centre is the mean energy of the middle 80% of its filled states, over all its element's atoms, and its marks are the means around their 10% and 90% points. Its count includes its share of the bonds, so a formally empty shell has one too.", "Energies are from the Fermi level, and states are counted down to −12 eV, or −17 for Rb 4p. A shell may have gaps between its marks, so its centre is a mean and needn't be a level. Weight in a distant band can pull a mark far out, and the centre too.", "Densities of states are of both spins, and are converged to about 5%, except beside narrow peaks and in dips. Those at the Fermi level are averaged over about 0.1 eV, so beside a steep edge they take in its tail.", "The empty d shell of Rb isn't projected on, though those of Ca, Sr and Ba are. So the other atoms' figures take in part of that weight, and can read up to about a fifth higher than they would beside one of those three.", "These states are calculated without spin–orbit coupling, which would split Rb 4p."], "caution": "Some of these results are doubtful; see the notes after them.", "values": {"filled_shells": {"Rb 4p": {"electrons_per_atom": 6.0, "centre_eV": -12.86, "lower_mark_eV": -13.0, "upper_mark_eV": -12.7}, "Pd 4d": {"electrons_per_atom": 9.4, "centre_eV": -3.11, "lower_mark_eV": -5.9, "upper_mark_eV": -2.1}, "H 1s": {"electrons_per_atom": 1.2, "centre_eV": -5.44, "lower_mark_eV": -7.6, "upper_mark_eV": -2.4}}, "states_at_the_fermi_level_per_eV_per_atom": 0.14, "mean_states_per_eV_per_atom_in_ranges_from_the_fermi_level": {"−1.5 to 0 eV": 0.088, "−0.3 to 0 eV": 0.11, "0 to 0.3 eV": 0.15, "0 to 1.5 eV": 0.17}, "shares_at_the_fermi_level_percent": {"H 1s": 24, "Pd 4d": 20, "the rest": 56}, "states_at_the_fermi_level_per_eV_per_atom_of_its_element": {"Pd 4d": 0.11, "H 1s": 0.068}}, "structure": {"cell": {"a": 5.456, "b": 10.971, "c": 5.431}, "sites": [["Rb", "4c", 0, 0.157, 0.25], ["Pd", "4c", 0, 0.4922, 0.25], ["H", "8f", 0, 0.3978, 0.5067]], "relaxed_in": "r²SCAN", "starting_structure": "a guess, made by putting other elements into another crystal's structure, and relaxing or resizing it with learned potentials"}, "ground_state": {"method": "r²SCAN", "program": "our DFT code", "energy_above_hull_meV_per_atom": 0, "magnetic_order": "none"}, "notes_on_the_results": {"notes": ["Within 1.5 eV of the Fermi level the density of states, per eV and atom and averaged over about 0.1 eV, is highest (0.23) at +1.45 eV. Within 1.5 eV of the Fermi level it is lowest (0.079) at −0.40 eV.", "The rest of the states lies in shells that aren't named, such as most elements' outer s, or in no orbital, as between the atoms. At the Fermi level it is so large that the named shells are a poor description. Most metals' empty p shells aren't projected on, so their neighbours' counts and shares take in part of that weight."]}, "run_times": {"this_property": ["Our DFT code, r²SCAN single point with density of states (8 atoms, 7×7×7 k-mesh, 2,352-point k-mesh for the density of states): 11 s on 16 vCPUs (AMD EPYC)."]}}